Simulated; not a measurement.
{"property": "local vibrational modes of a defect", "host": "monoclinic HfO₂", "formula": "HfO2", "defect": "F on a site of O paired with an interstitial N", "symbol": "F_O–N_i", "charge": "0", "space_group_of_the_host": "P2_1/c", "series": ["Local modes of an interstitial N paired with another defect, in monoclinic HfO₂", "Local modes of F_O–N_i in monoclinic HfO₂, by charge", "Local modes of F_O–N_i(0) across hosts"], "method": "Every value is calculated by DFT, and not measured, in the plane-wave PAW program VASP 6.6.1, and is in the meta-GGA r²SCAN unless it's under another method's name. The cell has 96 sites, on the lattice of r²SCAN in our DFT code, with one mean-value k-point, a cutoff of 500 eV and the PAW files F_GW_new, Hf_sv_GW, N_GW_new and O_GW_new. Each run began with a rough one in PBEsol. The form and spin that it starts from were the lowest at this charge in HSE06, in a search of many sites, shapes and spins in our DFT code, on an earlier build, in which this charge is stable for some Fermi levels. That leaves out states whose carrier spreads into the host's bands. Such a search misses a lower form in about 4% of cases. r²SCAN relaxed that start, and moved each light atom (N#1 and F#2) by ±0.02 Å along three axes. The other force constants began as the perfect supercell's in r²SCAN, with guessed springs for new bonds. Those that a local mode needs were then calculated, by further moves along it, until at least 95% of it lay along calculated moves. That analysis is by our own code. To compare methods, the screened hybrid HSE06 and the GGAs PBEsol and RPBE were each set to relax the defect in that cell, and to move it there along the highest of those modes, up to three (only the highest of a degenerate set), allowing for a small change in their shape. All keep that one lattice. Each method's own would change its values. There is no dispersion term, spin–orbit coupling, temperature or zero-point expansion of the lattice.", "lab_check": "For modes of heavier atoms, r²SCAN passed a check against 45 measured lines in semiconductors, with none in an oxide. It found no mode for one. Its harmonic values of the rest were 2.0% off on average and 9% at worst, and its changes between defects in one host were 8% off, with the right sign in 269 of the 270 that were over 3%. HSE06 was about 2% off, and PBEsol and RPBE 3 to 4% too low. Over both H and heavier atoms, 45 isotope shifts were 4.6% off. Most of the measured lines were read in abstracts, reviews and tables, and no mode in a gap of the host's bands was among them.", "known_error": "In 95 defects in oxides, nitrides and other crystals with wide gaps, a cell of about twice this size changed local modes by 0.5% on average and 2.6% at most, but for one that relaxed otherwise. A 2×2×2 k-mesh changed those of about 120 defects by 0.2% on average and 3% at most. Harder PAW files at 950 eV changed 115 defects' modes by 0.5% on average and 7% at most. Moving every atom changed three defects' by at most 0.2%. A mode near a band's edge can count as local in one cell and not in another, and one can be missed if it's weakly localised, above all in a gap, or if it lies mostly on a displaced neighbour. Under 1,000 cm⁻¹ HSE06's values, which come from its forces, are now and then rough. ", "definitions": "A local mode here lies outside the perfect crystal's phonon bands (over 1% above their top, or in a gap and 2.5% clear of them), and has at least 30% of its kinetic energy on the light atoms and their neighbours. The defect's other atoms may have modes of their own, which are given apart, and only where they were calculated and lie over 2% above the bands. The point group is that of the atoms within about 3 Å of the defect, to 0.05 Å. Modes that it makes degenerate are given as one, at their mean, since the cell's shape and its k-points can split them, and can lower the point group too. Wavenumbers are harmonic unless they're called anharmonic, and are for each element's commonest isotope. Whether a mode shows in infrared absorption or Raman scattering isn't calculated. A light atom's force constants and own wavenumbers are with every other atom held, along its three principal axes, and aren't lines of a spectrum. Its quartiles are those of the wavenumbers among which its kinetic energy along that axis is shared once all atoms move. Inside the host's bands these are rough, since they rest mostly on the perfect crystal's force constants, and are no sharp lines. A small v is a vacancy.", "notes": ["RPBE has no values, as by our test it relaxed to another structure, or put the unpaired electrons elsewhere."], "structure_in_r²SCAN": {"shape": "One N lies on a 3-fold site of O, with 1 O at 1.50 Å and 3 Hf at 2.11 to 2.15 Å. One F lies 0.57 Å from a 3-fold site of O, with 3 Hf at 2.17 to 2.24 Å and 6 O at 2.28 to 2.64 Å. One O lies between the sites, with 1 N at 1.50 Å, 3 Hf at 2.10 to 2.71 Å, 1 F at 2.28 Å and 3 O at 2.59 to 2.70 Å.", "point_group": "C1", "atoms_Å": {"N#1": "0.000 0.000 0.000", "F#2": "-0.776 -0.664 3.128", "O#3": "-0.194 -1.128 0.977", "Hf#4": "1.109 -1.702 -0.567", "Hf#5": "-1.872 0.986 -0.143", "Hf#6": "0.688 0.559 1.955", "Hf#7": "-2.267 -2.082 2.446", "Hf#8": "0.257 -1.663 4.768", "O#9": "-0.953 -0.171 5.475", "O#10": "-1.459 -2.719 4.327", "O#11": "1.692 -0.560 3.653", "O#12": "-1.089 1.578 1.774", "O#13": "-3.324 -0.531 3.697"}, "largest_force_left_eV/Å": 0.007}, "electrons_in_r²SCAN": {"net_spin_μB": 0, "least_gap_within_one_spin_at_the_k_point_eV": 3.98, "energies_of_other_net_spins_above_it_unrelaxed_eV": {"2 μB": 4.19}}, "top_of_the_host's_phonon_bands_in_r²SCAN": "820 cm⁻¹, from the force constants of a perfect cell of 144 sites. Those lack the long-range field of the longest longitudinal optical waves, which may lie higher, or in a gap. Without that field a gap among the optical bands can also close, and a mode in it then isn't listed.", "local_modes": [{"r²SCAN_wavenumber_cm⁻¹": 882, "degeneracy": 1, "lies": "8% above the host's phonon bands", "motion": "It mainly stretches O#3–N#1.", "shares_of_its_kinetic_energy": {"N#1": 0.61, "O#3": 0.34}, "moves_for_a_longest_of_1": {"N#1": "-0.37 0.80 -0.46", "F#2": "0.00 -0.02 -0.07", "O#3": "-0.13 -0.45 0.51", "O#12": "0.00 -0.05 -0.07"}, "changes_of_bonds_with_those_moves": {"N#1–O#3": 1.54, "N#1–Hf#4": 0.74, "N#1–Hf#5": -0.75, "N#1–Hf#6": 0.34, "F#2–O#3": -0.49}, "isotopes_in_r²SCAN": [{"change": "¹⁵N in place of ¹⁴N at N#1", "wavenumber_cm⁻¹": 865, "shift_cm⁻¹": -17.7}, {"change": "¹⁸O in place of ¹⁶O at O#3", "wavenumber_cm⁻¹": 867, "shift_cm⁻¹": -15.5}], "by_method_cm⁻¹": {"r²SCAN": 882, "HSE06": 940, "PBEsol": 888}, "methods'_range_as_%_of_their_mean": 6.4}], "light_atoms_in_r²SCAN": [{"atom": "N#1", "neighbours_Å": {"O#3": 1.504, "Hf#4": 2.109, "Hf#5": 2.121, "Hf#6": 2.147}, "principal_axes": [{"axis": "-0.63 0.74 -0.22", "force_constant_eV/Å²": 31.2, "own_wavenumber_cm⁻¹": 779, "quartiles_cm⁻¹": [700, 880, 880]}, {"axis": "-0.23 0.09 0.97", "force_constant_eV/Å²": 19.1, "own_wavenumber_cm⁻¹": 610, "quartiles_cm⁻¹": [510, 570, 750]}, {"axis": "0.74 0.66 0.11", "force_constant_eV/Å²": 11.2, "own_wavenumber_cm⁻¹": 467, "quartiles_cm⁻¹": [250, 470, 550]}]}, {"atom": "F#2", "neighbours_Å": {"Hf#7": 2.168, "Hf#8": 2.18, "Hf#6": 2.239, "O#3": 2.276, "O#9": 2.405, "O#10": 2.475, "O#11": 2.525, "O#13": 2.615, "O#12": 2.637}, "principal_axes": [{"axis": "-0.15 -0.23 0.96", "force_constant_eV/Å²": 15.9, "own_wavenumber_cm⁻¹": 477, "quartiles_cm⁻¹": [380, 410, 570]}, {"axis": "0.86 0.45 0.24", "force_constant_eV/Å²": 11.1, "own_wavenumber_cm⁻¹": 399, "quartiles_cm⁻¹": [320, 340, 460]}, {"axis": "-0.49 0.86 0.13", "force_constant_eV/Å²": 5.55, "own_wavenumber_cm⁻¹": 282, "quartiles_cm⁻¹": [200, 260, 310]}]}], "bonds_by_method_Å": {"N#1–O#3": {"r²SCAN": 1.504, "HSE06": 1.477, "PBEsol": 1.49}, "mean from F#2 to Hf#7, Hf#8 and Hf#6": {"r²SCAN": 2.196, "HSE06": 2.202, "PBEsol": 2.199}}, "host_crystal": {"primitive_cell_Å": ["5.1136 0.0000 -0.0068", "0.0000 5.1816 0.0000", "-0.8647 0.0000 5.2237"], "supercell_matrices": {"96 sites": [[0, 0, -2], [2, 0, 1], [-1, -2, 0]]}}, "run_times": ["r²SCAN relaxation, force constants and local modes, in VASP, in the small cell (97 atoms): 4,071 s on 32 vCPUs (Intel Xeon).", "HSE06 relaxation and displacements, in VASP, in the small cell (97 atoms): 2,562 s on 32 vCPUs (Intel Xeon).", "PBEsol relaxation and displacements, in VASP, in the small cell (97 atoms): 845 s on 16 vCPUs (AMD EPYC).", "RPBE relaxation and displacements, in VASP, in the small cell (97 atoms): 1,358 s on 16 vCPUs (AMD EPYC).", "r²SCAN single point at another spin, in VASP, in the small cell (97 atoms): 427 s on 32 vCPUs (Intel Xeon)."]}